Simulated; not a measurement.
{"property": "nucleation of a metal on a surface: a small cluster", "metal": "Re", "atoms": 3, "substrate": "Si(111), with one H on each top Si atom", "series": ["Re clusters on Si(111), with one H on each top Si atom, by the number of atoms", "Clusters of 3 atoms on Si(111), with one H on each top Si atom, by the metal", "Clusters of 3 Re atoms, by the substrate"], "slab": "The slab was cut from the bulk crystal, with 3 bilayers and an H-capped back. The lowest bilayer and its H are held. Its cell has 72 atoms.", "method": "Plane-wave PAW DFT, with a dipole correction, a 2×2 k-mesh and 0.03 eV of Gaussian smearing, from which the energies are extrapolated to none. r²SCAN+rVV10 (cutoff 510 eV) chose the structures. PBEsol (510 eV) and rev-vdW-DF2 (510 eV) relaxed those again wherever they give a value, with no wider search. All are on r²SCAN+rVV10's lattice. In the DFT code each final energy had a search for lower electronic states with collinear spins, which doesn't try every magnetic order. There is no spin–orbit, zero-point or thermal term, and no vibrations were calculated. The free atom is in each method's lowest state, which needn't be the real atom's.", "search": "The learned potentials PET-MAD-S v1.6.0 and PET-OMat-S v1.0.0 (with D3) and a third one relaxed 594 random, grown and altered starts, some of them as deep as the lone adatom, and any that split or came within 4.3 Å of its periodic image was dropped. r²SCAN+rVV10 at 450 eV on a 1×1 k-mesh shifted off Γ began to relax 13 of their low structures, and went on with 5, of which 3 had the full settings. A potential also chose some of the relaxations' steps, but every structure here ends on DFT's own forces (at most 0.06 eV/Å, or 0.08 in the other relaxed methods). PBEsol's values for the lone adatom are from another structure, which another search had chosen, and which is 0.06 eV lower in that method. rev-vdW-DF2's values for the lone adatom are from another structure, which another search had chosen, and which is 0.10 eV lower in that method. The lone adatom was relaxed from a structure that another search had found.", "definitions": "On the learned potentials most of this metal's clusters break bonds of this surface, so flat and heaped ones aren't compared. The energies are of the lowest structure that was met by relaxing clusters onto the surface, and include any reaction, so the binding against free atoms is only a lower bound. A positive binding is a gain.", "known_errors": "This method missed our own marks against measurements. In r²SCAN+rVV10, dimers' binding on metals had a median error of 47% (0.09 eV; always guessing the measured median gives 34%), too strong in 6 of 14, with the right sign in 10 of 11 changes over 0.1 eV. Lone atoms' binding, nearly all on metals, had a median error of 26% (0.53 eV; always guessing the measured median gives 15%), too strong in 21 of 26, with the right sign in 48 of 62 changes over 0.1 eV. Whether the flat cluster of six is the lower gave the observed wetting in 50 of 59 pairs, and wrongly said 'wets' in 9 and 'does not wet' in 0, while guessing that metals alone are wetted gets 50. No nitride, silica or passivated face was among these. A search of twice the effort from another seed, on 5 random pairs of this sort, ended over 0.1 eV lower for 3 of 10 structures and as much higher for 1 (by at most 0.6 eV, or 4% of that one's binding against free atoms).", "doubts": ["Some of these results are doubtful; see the notes after them."], "energies_eV": {"binding per atom, against lone adatoms": {"r²SCAN+rVV10": 1.07, "PBEsol": 0.97, "rev-vdW-DF2": 1.03}, "energy per atom over the bulk metal": {"r²SCAN+rVV10": 2.37, "PBEsol": 1.9, "rev-vdW-DF2": 2.42}, "binding per atom, against free atoms": {"r²SCAN+rVV10": 5.59, "PBEsol": 6.89, "rev-vdW-DF2": 5.66}}, "agreement_on_the_sign": {"binding per atom, against lone adatoms": "all 3 methods agree"}, "structures_in_r²SCAN+rVV10": {"surface_cell_ang": [[11.53, 0.0], [-5.77, 9.99]], "lowest": {"shape": "planar", "raised_atoms": 0, "distances_between_neighbours_ang": [2.9, 2.9], "each_atom's_nearest_in_the_slab_ang": ["Si 2.40, Si 2.45, Si 2.47, Si 2.48, Si 2.51, Si 2.53", "Si 2.39, Si 2.43, Si 2.53, Si 2.53, Si 2.53, Si 2.55", "Si 2.41, Si 2.45, Si 2.47, Si 2.47, Si 2.51, Si 2.53"], "heights_over_the_clean_slab's_highest_atom_but_H_ang": [-1.22, -2.61, -1.22], "largest_move_of_a_slab_atom_but_H_ang": 0.67, "atoms'_Hirshfeld_moments_muB": [0.0, 0.0, 0.0], "moment_of_the_cell_muB": 0.0, "work_function_eV": 4.11, "binding_within_the_cluster_lifted_off_and_frozen_eV": 2.66, "binding_of_that_frozen_cluster_to_the_slab_eV": 14.12, "distance_to_its_periodic_image_ang": 7.7, "atoms_from_its_middle_ang": ["Re -1.91 -0.56 0.46", "Re 0.00 1.12 -0.93", "Re 1.91 -0.56 0.46"], "nearest_slab_atoms_ang": ["Si 0.00 -1.27 -1.02", "Si 0.00 -1.67 1.40", "Si 0.00 0.73 1.47", "Si 4.15 -1.43 0.93", "Si -4.15 -1.43 0.94", "Si 2.06 1.90 0.62", "Si -2.06 1.90 0.61", "Si 2.15 -2.56 1.90", "Si -2.15 -2.56 1.90", "Si 2.13 2.29 -1.63", "Si 0.00 3.26 -2.27", "Si -2.13 2.29 -1.63", "Si 1.97 0.07 -2.17", "Si -1.97 0.07 -2.17", "Si -3.94 0.73 1.69", "Si 3.94 0.73 1.69", "Si -3.90 -1.23 -1.37", "Si 3.90 -1.23 -1.38"]}}, "lone_adatom": {"binding_against_the_free_atom_eV": {"r²SCAN+rVV10": 4.52, "PBEsol": 5.92, "rev-vdW-DF2": 4.63}, "in_r²SCAN+rVV10": {"each_atom's_nearest_in_the_slab_ang": ["Si 2.39, Si 2.45, Si 2.45, Si 2.45, Si 2.69, Si 2.69"], "heights_over_the_clean_slab's_highest_atom_but_H_ang": [-1.56], "largest_move_of_a_slab_atom_but_H_ang": 0.1, "atoms'_Hirshfeld_moments_muB": [0.4], "moment_of_the_cell_muB": 1.0, "work_function_eV": 4.1}}, "free_atom's_unpaired_electrons": {"r²SCAN+rVV10": 5.0, "PBEsol": 5.0, "rev-vdW-DF2": 5.0, "HSE06+D3(BJ)": 5.0}, "bulk_metal_cohesive_energy_eV": {"r²SCAN+rVV10": 7.96, "PBEsol": 8.79, "rev-vdW-DF2": 8.08}, "clean_slab_in_r²SCAN+rVV10": {"band_edges_from_the_vacuum_on_a_3x3_mesh_through_Gamma_eV": [-4.92, -3.63]}, "other_runs": "Those of the lone adatom, the clean slab and the other references are in this pair's record of two atoms, and each smaller cluster's in its own.", "notes_on_the_results": {"doubts": ["The lone adatom lies 1.6 Å below the slab's highest atom but H, and so in the surface or a hollow of it.", "An atom of the lowest cluster of 2 lies 2.5 Å below the slab's highest atom but H, and so in the surface or a hollow of it.", "Under the lowest cluster, a slab atom over 4.5 Å away moved by 0.5 Å, so its energy may include a change of the surface itself.", "An atom of the lowest cluster lies 2.6 Å below the slab's highest atom but H, and so in the surface or a hollow of it.", "The cluster that the energies use lies wholly beneath the slab's top layer, so they say nothing of how the metal binds to this surface or wets it.", "On the learned potentials, bonds of the slab parted under 100% of the clusters of four that were let down on it. Such structures are many, so a lower one may well have been missed, for the lone adatom too."]}, "run_times": ["relaxations with a learned potential, and not DFT, 2 runs (75 atoms): 11 to 22 s each on one shared H100.", "search for a cluster's structures on the learned potential PET-MAD-S v1.6.0 (75 atoms): 1,017 s on 8 vCPUs (AMD EPYC).", "search for a cluster's structures on the learned potential PET-OMat-S v1.0.0 (75 atoms): 756 s on 8 vCPUs (AMD EPYC).", "r²SCAN+rVV10 points of a first look at a cluster, in the DFT code, 4 runs (75 atoms): 99 to 256 s each on 8 vCPUs (AMD EPYC, AMD EPYC 9755).", "r²SCAN+rVV10 points of a first look at a cluster (first steps chosen on PET-OMat-S v1.0.0, corrected to them), in the DFT code, 3 runs (75 atoms): 118 to 169 s each on 8 vCPUs (AMD EPYC).", "r²SCAN+rVV10 points of a first look at a cluster (first steps chosen on PET-MAD-S v1.6.0, corrected to them), in the DFT code, 2 runs (75 atoms): 183 to 626 s each on 8 vCPUs (AMD EPYC, Intel Xeon).", "r²SCAN+rVV10 points that relax a cluster (first steps chosen on PET-OMat-S v1.0.0, corrected to them), in the DFT code (75 atoms): 242 s on 8 vCPUs (AMD EPYC 9755).", "r²SCAN+rVV10 points that relax a cluster, in the DFT code (75 atoms): 94 s on 8 vCPUs (AMD EPYC 9755).", "r²SCAN+rVV10 points that relax a cluster (first steps chosen on PET-MAD-S v1.6.0, corrected to them), in the DFT code (75 atoms): 458 s on 8 vCPUs (Intel Xeon).", "r²SCAN+rVV10 points that relax a cluster, with the search for lower states, in the DFT code (75 atoms): 420 s on 16 vCPUs (AMD EPYC 9755).", "r²SCAN+rVV10 points that relax a cluster, with the search for lower states (first steps chosen on PET-OMat-S v1.0.0, corrected to them), in the DFT code (75 atoms): 381 s on 16 vCPUs (AMD EPYC 9755).", "search for a cluster's structures at the lone adatom's depth, on the learned potential PET-MAD-S v1.6.0 (75 atoms): 94 s on 16 vCPUs (Intel Xeon).", "search for a cluster's structures at the lone adatom's depth, on the learned potential PET-OMat-S v1.0.0 (75 atoms): 77 s on 16 vCPUs (AMD EPYC).", "r²SCAN+rVV10 points of a first look at a cluster (first steps chosen on PET-MAD-S v1.6.0, corrected to them), in the DFT code, 2 runs (75 atoms): 34 to 35 s each on one H100.", "r²SCAN+rVV10 points of a first look at a cluster (first steps chosen on PET-OMat-S v1.0.0, corrected to them), in the DFT code, 2 runs (75 atoms): 23 to 25 s each on one H100.", "r²SCAN+rVV10 points that relax a cluster (first steps chosen on PET-OMat-S v1.0.0, corrected to them), in the DFT code (75 atoms): 21 s on one H100.", "r²SCAN+rVV10 points that relax a cluster (first steps chosen on PET-MAD-S v1.6.0, corrected to them), in the DFT code (75 atoms): 20 s on one H100.", "r²SCAN+rVV10 points that relax a cluster, with the search for lower states (first steps chosen on PET-OMat-S v1.0.0, corrected to them), in the DFT code (75 atoms): 27 s on one H100.", "PBEsol points that relax a cluster, with the search for lower states (first steps chosen on PET-OMat-S v1.0.0, corrected to them), in the DFT code (75 atoms): 21 s on one H100.", "rev-vdW-DF2 points that relax a cluster, with the search for lower states (first steps chosen on PET-OMat-S v1.0.0, corrected to them), in the DFT code (75 atoms): 32 s on one H100.", "r²SCAN+rVV10 single points of a cluster lifted off its slab, with the search for lower states, in the DFT code (3 atoms): 15 s on one H100."]}